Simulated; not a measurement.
{"formula": "LaYCu4", "space_group": "Immm", "property": "Bader charges", "method": {"name": "r²SCAN, with Bader's analysis of the density", "program": "our DFT code", "known_error": "In our tests on over 100 crystals, our DFT code's and VASP's mean charges of an element differed by 0.01 e in the median, and by about 0.3 e at most, in perchlorates, where our DFT code's match a calculation with all the electrons."}, "notes": ["A Bader charge is not an oxidation state: in a salt it's usually smaller, and in an alloy it also counts how the atoms share the space.", "Our own script averages the atoms' charges, and gives any maximum of the density on a bond between two like atoms of a non-metal or metalloid to those atoms.", "Electrons between the atoms, as in an electride, count as an atom's unless the density has a maximum there."], "caution": "The crystal's structure or ground state is in some doubt; see the notes after the results.", "structure": {"cell": {"a": 4.233, "b": 7.358, "c": 7.469}, "sites": [["La", "2a", 0, 0, 0], ["Y", "2c", 0.5, 0.5, 0], ["Cu", "8l", 0, 0.3338, 0.2415]], "relaxed_in": "r²SCAN", "starting_structure": "a guess, made by putting other elements into another crystal's structure, and relaxing or resizing it with learned potentials"}, "values": {"mean_charges_e": {"La": 1.41, "Y": 1.69, "Cu": -0.77}, "mean_basin_volumes_Å3": {"La": 22.0, "Y": 16.4, "Cu": 19.5}}, "ground_state": {"method": "r²SCAN", "program": "our DFT code", "energy_above_hull_meV_per_atom": 11, "magnetic_order": "none"}, "notes_on_the_results": {"notes": ["The remaining notes are on the crystal's structure and ground state.", "The crystal's relaxation moved far from the starting structure.", "The crystal's relaxation began in space group Imm2 with 6 atoms in the primitive cell, and ended within 0.03 Å of the higher symmetry of space group Immm."]}, "run_times": {"this_property": ["Our DFT code, r²SCAN single point with Bader charges (6 atoms, 768 k-points): 37 s on 4 vCPUs (AMD EPYC)."]}}